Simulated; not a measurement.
{"material": "Pnnm CuSe₂(101) on Pnnm RuAs₂(101)", "family": "metals on semiconductors and insulators", "design": {"substrate": "RuAs2", "film": "CuSe2", "fit": 1}, "method": "One abrupt interface between two stoichiometric slabs in vacuum, at 0 K, with the film strained to the substrate. Indices are on the axes of each space group's standard setting. Each crystal was relaxed beforehand in r²SCAN+rVV10 in VASP. The learned potential PET-MAD ranked its faces and endings, and with D3 chose the arrangement, and but for magnetic metals and some other magnets set the film's thinning and inner displacements and each slab's far face, which DFT holds as they are. r²SCAN+rVV10 in our DFT code (PAW, 480 eV, dipole correction) relaxed up to 6 Å on each side of the interface, and the same atoms of each slab alone, for up to three pairs of endings. The values are those of the pair with the highest work of separation less the cost of its two cuts, which is the potential's less what the bare slabs gain in DFT. Band edges are those of the unstrained bulk crystals in HSE06, plus any spin–orbit shift from r²SCAN in VASP, lined up by the atoms' potentials in each slab's middle, and followed to the interface along any field there.", "check_against_measurements": {"summary": "The barriers were compared with published measurements on 249 pairs, whatever face was measured and with a pair's two barriers related by its measured gap, and were 0.45 eV off for electrons and 0.53 for holes (root mean square), with the largest misses on wide gaps. Their differences between two substrates under one metal beat predicting none, though for electrons only narrowly without the gaps of over 5 eV, but those between two metals on one substrate didn't: they were 0.44 eV off against 0.38, though 70% of those measured at 0.2 eV or more had the right sign. The works were compared with those of 62 pairs, mostly from liquid drops on ceramics or glass and then raised by 28% (the median by which the solid metals' calculated surface energies exceed their liquids' measured surface tensions), and were 0.76 J/m² too high on average, most of all on nitrides, SiC and diamond, and their differences were worse than predicting none (1.04 against 0.54 J/m²). The dipole is unchecked. Where two metals' barriers were calculated to differ by 0.65 eV or more, the measured difference was typically a third of that, so a ranking of metals is the calculation's, and may not hold in real contacts. The 25 electron barriers that were calculated at 0.6 eV or less, with 1.5 eV or more for holes, were 0.5 eV too low on average. About a fifth of the library was added after this comparison: most of its magnets, ordered alloys and semimetals, every crystal of over 24 atoms, and those with Pr, Nd or a noble gas. Eleven electron barriers with those metals, seven of them Cr's, were then 0.77 eV off, or 0.43 without Cr on BN, which was 2.2 eV too low. Three more were stopped unfinished.", "properties": {"electron barrier": {"bar": "missed, with an error in a change of substrate of 0.63 eV, against a bar of 0.40 and 1.31 for predicting no change", "least_change_taken_as_resolved": "0.65 eV"}, "hole barrier": {"bar": "missed, with an error in a change of substrate of 0.80 eV, against a bar of 0.40 and 1.71 for predicting no change", "least_change_taken_as_resolved": "0.8 eV"}}, "failed": {"a barrier's change between two metals on one substrate": "an error of 0.44 eV, against a bar of 0.40 and 0.38 for predicting no change", "work of separation": "an error in a change of 1.04 J/m², against a bar of 0.45 and 0.54 for predicting no change"}}, "known_limit": "Against measurements of liquid metals on crystals with a gap, this method's works of separation did worse than predicting no change. They are those of ideal, clean faces, and can be many times the measured ones, above all on diamond, SiC and nitrides.", "warnings": ["Nothing tests how far the two crystals would react in time, or whether this interface could be grown. Other faces, endings or oxygen contents can give very different values."], "caution": "Some of these results are doubtful; see the notes after them.", "substrate": {"formula": "RuAs2", "space_group": "Pnnm", "lattice_lengths_A": [5.427, 6.193, 2.992], "face": "(101)", "cells_in_the_ending": 1, "outer_planes_before_relaxing": "As₂, Ru₂ at 0.4 Å, As₂ at 0.9 Å, As₂ at 2.6 Å", "on_the_relaxed_bare_face": "each element's outermost atom lies at a depth of 0.0 Å for As and 0.4 Å for Ru", "hse06_gap_eV": 1.0, "r2scan_rvv10_gap_without_spin_orbit_coupling_eV": 0.62, "spin_orbit_coupling_included": true, "bare_ionisation_energy_eV": 5.33, "bare_electron_affinity_eV": 4.33}, "film": {"formula": "CuSe2", "space_group": "Pnnm", "lattice_lengths_A": [5.006, 6.195, 3.737], "face": "(101)", "cells_in_the_ending": 1, "outer_planes_before_relaxing": "Se₂, Cu₂ at 0.6 Å, Se₂ at 1.1 Å, Se₂ at 3.0 Å", "on_the_relaxed_bare_face": "each element's outermost atom lies at a depth of 0.0 Å for Se and 0.8 Å for Cu", "note": "The lattice lengths are the unstrained crystal's, and the bare levels the strained film's.", "bare_work_function_eV": 5.19}, "fit": "1 cell of CuSe₂(101) on 1 of RuAs₂(101), with [010] along [010], in 38.4 Å² and 78 atoms; the film is strained by +0.0% and −0.8% in the plane and +0.8% along its normal", "values": {"electron_barrier_eV": 0.58, "hole_barrier_eV": 0.42, "work_of_separation_J_per_m2": 1.66, "shortest_distance_across_A": 2.46, "interface_dipole_eV": 0.28}, "standard_errors": {}, "definitions": {"electron_barrier_eV": "The substrate's conduction edge less the Fermi level.", "hole_barrier_eV": "The Fermi level less the substrate's valence edge.", "work_of_separation_J_per_m2": "The energy to part the interface into two relaxed slabs, with the film still strained.", "shortest_distance_across_A": "The shortest distance between an atom of the substrate and one of the film.", "interface_dipole_eV": "How far joining raises the film's levels against the substrate's, from where a common vacuum level puts them."}, "search": ["the learned potential PET-MAD, with D3's dispersion, relaxed 30 placings, and has a work of separation of 1.81 J/m² for this one", "RuAs₂ ends, before relaxing and in one cell of its face, in As₂, Ru₂ at 0.4 Å, As₂ at 0.9 Å, As₂ at 2.6 Å", "CuSe₂ ends, before relaxing and in one cell of its face, in Se₂, Cu₂ at 0.6 Å, Se₂ at 1.1 Å, Se₂ at 3.0 Å"], "other_endings": [], "bonding": "shortest distance across 2.46 Å (Se–Ru, the film's atom first); contacts within 1.17 times their covalent radii and 0.7 Å of both atoms' shortest: Se–Ru 5.2 per nm² at 2.46 Å, Cu–As 5.2 per nm² at 2.52 Å", "structure": {"cell_A": [[6.193, 0.0, 0.0], [0.0, 6.197, 0.0], [0.0, 0.0, 48.0]], "symbols": "As As Ru Ru As As As As Ru Ru As As As As Ru Ru As As As As Ru Ru As As As As Ru Ru As As As As Ru Ru As As As As Ru Ru As As As As Ru Ru As As As As Ru Ru As As Se Se Cu Cu Se Se Se Se Cu Cu Se Se Se Se Cu Cu Se Se Se Se Cu Cu Se Se", "substrate_atoms": 54, "positions_from_the_learned_potential_A": [[2.25, 4.58, 7.1], [0.85, 1.48, 7.11], [0.07, 5.45, 7.58], [3.03, 2.35, 7.58], [3.94, 0.09, 7.69], [5.35, 3.19, 7.69], [2.27, 3.12, 9.67], [0.83, 0.02, 9.67], [6.18, 3.92, 10.1], [3.11, 0.82, 10.09], [3.94, 4.77, 10.5], [5.35, 1.67, 10.5], [2.27, 1.66, 12.25], [0.83, 4.76, 12.25], [0.0, 2.47, 12.69], [3.1, 5.57, 12.69], [3.92, 3.28, 13.14], [5.37, 0.18, 13.14], [2.27, 0.21, 14.87], [0.83, 3.31, 14.87], [0.0, 1.02, 15.31], [3.1, 4.12, 15.31], [3.92, 1.83, 15.76], [5.37, 4.93, 15.76], [2.27, 4.97, 17.49], [0.83, 1.87, 17.49], [0.0, 5.78, 17.93], [3.1, 2.68, 17.93], [3.92, 0.39, 18.38], [5.37, 3.49, 18.38], [2.27, 3.52, 20.11], [0.83, 0.42, 20.11], [0.0, 4.33, 20.55], [3.1, 1.23, 20.55], [3.92, 5.14, 21.0], [5.37, 2.04, 21.0], [2.27, 2.08, 22.73], [0.83, 5.18, 22.73], [0.0, 2.89, 23.17], [3.1, 5.99, 23.17], [3.92, 3.7, 23.62], [5.37, 0.6, 23.62], [2.27, 0.63, 25.35], [0.83, 3.72, 25.34], [0.0, 1.45, 25.78], [3.09, 4.55, 25.78], [3.92, 2.25, 26.25], [5.37, 5.35, 26.25], [2.28, 5.37, 27.99], [0.82, 2.27, 27.98], [6.18, 0.02, 28.36], [3.11, 3.12, 28.36], [3.92, 0.81, 28.87], [5.38, 3.9, 28.87], [5.46, 1.14, 40.9], [3.84, 4.24, 40.9], [3.22, 0.32, 40.12], [6.07, 3.42, 40.12], [0.75, 5.81, 39.88], [2.36, 2.71, 39.88], [5.45, 3.32, 37.74], [3.85, 0.23, 37.74], [3.06, 2.57, 37.33], [0.05, 5.67, 37.33], [0.73, 1.82, 36.71], [2.37, 4.92, 36.71], [5.49, 5.54, 34.83], [3.82, 2.44, 34.83], [3.11, 4.79, 34.26], [6.19, 1.69, 34.26], [0.72, 4.06, 33.71], [2.39, 0.96, 33.71], [5.48, 1.63, 31.85], [3.82, 4.73, 31.85], [3.18, 0.88, 31.27], [6.12, 3.98, 31.26], [0.72, 0.1, 30.72], [2.38, 3.2, 30.72]], "relaxed_positions_A": [[2.25, 4.58, 7.1], [0.85, 1.48, 7.11], [0.07, 5.45, 7.58], [3.03, 2.35, 7.58], [3.94, 0.09, 7.69], [5.35, 3.19, 7.69], [2.27, 3.12, 9.67], [0.83, 0.02, 9.67], [6.18, 3.92, 10.1], [3.11, 0.82, 10.09], [3.94, 4.77, 10.5], [5.35, 1.67, 10.5], [2.27, 1.66, 12.25], [0.83, 4.76, 12.25], [0.0, 2.47, 12.69], [3.1, 5.57, 12.69], [3.92, 3.28, 13.14], [5.37, 0.18, 13.14], [2.27, 0.21, 14.87], [0.83, 3.31, 14.87], [0.0, 1.02, 15.31], [3.1, 4.12, 15.31], [3.92, 1.83, 15.76], [5.37, 4.93, 15.76], [2.27, 4.97, 17.49], [0.83, 1.87, 17.49], [0.0, 5.78, 17.93], [3.1, 2.68, 17.93], [3.92, 0.39, 18.38], [5.37, 3.49, 18.38], [2.27, 3.52, 20.11], [0.83, 0.42, 20.11], [0.0, 4.33, 20.55], [3.1, 1.23, 20.55], [3.92, 5.14, 21.0], [5.37, 2.04, 21.0], [2.27, 2.08, 22.73], [0.83, 5.18, 22.73], [0.0, 2.89, 23.17], [3.1, 5.99, 23.17], [3.92, 3.7, 23.62], [5.37, 0.6, 23.62], [2.26, 0.63, 25.34], [0.83, 3.72, 25.34], [0.0, 1.44, 25.79], [3.1, 4.54, 25.79], [3.92, 2.25, 26.24], [5.37, 5.34, 26.24], [2.28, 5.37, 27.98], [0.82, 2.27, 27.98], [6.19, 0.03, 28.36], [3.1, 3.13, 28.36], [3.92, 0.81, 28.86], [5.38, 3.91, 28.86], [5.46, 1.13, 40.9], [3.84, 4.23, 40.89], [3.22, 0.31, 40.11], [6.07, 3.4, 40.11], [0.75, 5.8, 39.88], [2.36, 2.7, 39.87], [5.45, 3.31, 37.74], [3.85, 0.22, 37.74], [3.06, 2.56, 37.33], [0.05, 5.66, 37.33], [0.73, 1.81, 36.71], [2.37, 4.91, 36.71], [5.5, 5.54, 34.84], [3.8, 2.44, 34.84], [3.1, 4.78, 34.26], [6.21, 1.68, 34.26], [0.71, 4.04, 33.7], [2.4, 0.94, 33.71], [5.47, 1.61, 31.85], [3.83, 4.71, 31.85], [3.18, 0.86, 31.27], [6.12, 3.96, 31.27], [0.72, 0.09, 30.7], [2.38, 3.18, 30.7]], "largest_force_eV_per_A": 0.057}, "notes_on_the_results": {"warnings": ["Alone, the slab of RuAs₂ has states deep in its gap, as a face that isn't fully reconstructed does. Its bare levels, the dipole and the work may therefore be far from a real surface's, and so may the line-up where the crystals hardly bond."]}, "run_times": ["structure search with the learned potential PET-MAD and D3 (78 atoms): 144 s on 16 vCPUs (AMD EPYC).", "r²SCAN+rVV10 potentials and edges of a bulk crystal in our DFT code (6 atoms): 9 s on 16 vCPUs (AMD EPYC).", "HSE06 band edges of a bulk crystal in our DFT code (6 atoms): 8 s on 16 vCPUs (AMD EPYC).", "r²SCAN+rVV10 relaxation of a slab in our DFT code, 3 runs (24 to 78 atoms): 44 to 325 s each on 16 vCPUs (AMD EPYC, Intel Xeon).", "r²SCAN+rVV10 single point of a slab in our DFT code, 3 runs (24 to 78 atoms): 65 to 486 s each on 16 vCPUs (Intel Xeon)."]}